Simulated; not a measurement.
{"title": "Diffusion of B through Cu, as an interstitial", "series": ["B in elemental metals, between the sites", "Light impurities in Cu, between the sites"], "method": "Plane-wave PAW DFT in VASP 6.6.1, in a neutral periodic cell of the ideal crystal, of fixed size, with no spin–orbit coupling. The supercells have no spin, though PBEsol tested the guest's main structures for a moment. The learned potentials PET-MAD-S 1.6 and PET-OMat-S 1.0 proposed structures and shaped the optimiser's steps, and give none of the values. r²SCAN relaxed them with quicker settings: a coarse 2×2×2 k-mesh, a smearing of 0.2 eV, a cutoff of 400 eV, and softer PAW datasets, some with fewer semicore shells. Those also gave the guest's force constants, by central differences with the host held still. Its final energies are single points at 500 eV, with the recommended or harder datasets, on a 6×6×6 mesh in the coarse mesh's density (Harris's energy), extrapolated from a smearing of 0.1 eV to none. For those each structure was given any symmetry that it had within 0.1 Å, and stretched to those datasets' lattice, which was relaxed at 800 eV. r²SCAN+rVV10, PBEsol and RPBE gave single points at those structures on the coarse mesh, stretched to each one's own lattice (for r²SCAN+rVV10 only to first order, by the pressure), and take r²SCAN's correction for the mesh and its force constants. Each relaxed its own gases and elements.", "search": "Between them the potentials found 2 forms and tried 16 paths. r²SCAN's runs on those that could matter numbered 2 for single points, 1 for relaxations and 1 for searches for saddles. Each new saddle that converged was followed down to its ends. Twenty random cases were searched again, harder and from another seed but with the same potentials. They gave no path that was over 0.02 eV (1%) lower. The guest may push out a host atom that stays near, but the crystal has no other defect. In a real film, grain boundaries are often much faster than the lattice.", "definitions": "A migration barrier is the highest saddle of the lowest path found on which the guest can travel without end in those directions, over its lowest form. Directions are on the conventional cell's three axes. The diffusivity is a lone interstitial's, from harmonic transition-state theory for each hop found, summed over the crystal's network of them. It counts only the guest's own vibrations, and leaves out the host's, tunnelling, recrossing, expansion, melting and changes of phase. The theory fails where a barrier is under a few kT, and an error of 0.1 eV is 0.75 decades at 400 °C. The activation energy and D₀ are those of the tangent to ln D against 1/kT. The permeability is the interstitials' steady flux times a film's thickness, with 1 bar of each named gas on one side and no guest on the other. It assumes a dilute solution, surfaces in equilibrium with the gases, and that no compound of the guest forms, so under a reactive gas it's only a coefficient, to be scaled down to the guest's real activity. A relaxation volume is the defect's swelling of the crystal at a fixed shape: the rise in the cell's pressure times its volume, over the bulk modulus for an even scaling of the perfect crystal. A free crystal's can differ much where the crystal is anisotropic or its atoms shift under pressure, and a small one even in sign. The strain energy is roughly what the even swelling would release, and hasn't been taken off.", "known_errors": "The main method was set against measurements of B, C, N or O in metals, few of which are the metals of chips: 17 activation energies were off by 11% on average (0.16 eV, at worst 0.59, and 8 too high), and their changes between hosts by 43%, with the right sign in 26 of the 27 large ones; 14 diffusivities were off by 1.3 decades on average (at worst 2.8, and 2 too high). That missed our marks for the diffusivities. Any other quantity here is unchecked. In tests, a still finer mesh moved barriers by up to 0.04 eV (3%) in eight cases, harder datasets at 600 eV by up to 0.01 eV (1%) in six, and a self-consistent density by as much in five. The fine mesh's own correction can be 0.2 eV (about 10%), so the path that the coarse one chose may not be quite the lowest. The cell's size wasn't tested. Relaxation volumes come from the coarse mesh, and were up to 12% off for five interstitials, and probably about 20% for copper's vacancy, though one doubtful test gave 50%. A hop that seemed to lie well under the highest had only one single point, which can miss its top.", "host": {"name": "Cu", "structure": "face-centred cubic", "space_group": "Fm-3m (225)", "r²SCAN lattice constants, Å": [3.574, 3.574, 3.574], "r²SCAN bulk modulus, under a uniform stretch with no relaxation, GPa": 162, "supercell": "108 sites, about 11 Å or more from their images"}, "traps": "In r²SCAN, a vacancy binds this guest by 1.05 eV. With vacancies in equilibrium, r²SCAN has only about 10^-2 of the guests as interstitials at 400 °C. So a measured diffusivity would be that much lower, unless the guest moves faster with vacancies, which wasn't calculated. Such traps lower the effective diffusivity, but not the steady permeation by interstitials.", "values": {"migration barrier in all three dimensions, eV": {"static": {"r²SCAN": 0.95, "r²SCAN+rVV10": 0.98, "PBEsol": 0.97, "RPBE": 0.85}, "with zero-point energies": {"r²SCAN": 0.92, "r²SCAN+rVV10": 0.95, "PBEsol": 0.93, "RPBE": 0.82}}, "agreement": "r²SCAN, r²SCAN+rVV10, PBEsol and RPBE put the lowest static barrier from 0.85 to 0.98 eV, a spread of 14% of r²SCAN's value.", "diffusivity": {"log₁₀ D, with D in m²/s": {"100 °C": {"r²SCAN": -18.4, "r²SCAN+rVV10": -18.8, "PBEsol": -18.6, "RPBE": -17.1}, "400 °C": {"r²SCAN": -12.7, "r²SCAN+rVV10": -13.0, "PBEsol": -12.8, "RPBE": -12.0}, "800 °C": {"r²SCAN": -10.1, "r²SCAN+rVV10": -10.2, "PBEsol": -10.2, "RPBE": -9.6}}, "activation energy at 400 °C, eV": {"r²SCAN": 0.95, "r²SCAN+rVV10": 0.98, "PBEsol": 0.96, "RPBE": 0.85}, "log₁₀ D₀ at 400 °C, with D₀ in m²/s": {"r²SCAN": -5.6, "r²SCAN+rVV10": -5.6, "PBEsol": -5.6, "RPBE": -5.6}}, "log₁₀ of the permeability, in atoms m⁻¹ s⁻¹": {"under B₂H₆ and H₂": {"100 °C": {"r²SCAN": -6.3, "r²SCAN+rVV10": -6.4, "PBEsol": -5.9, "RPBE": -4.4}, "400 °C": {"r²SCAN": 9.2, "r²SCAN+rVV10": 9.1, "PBEsol": 9.4, "RPBE": 10.2}, "800 °C": {"r²SCAN": 16.5, "r²SCAN+rVV10": 16.4, "PBEsol": 16.6, "RPBE": 17.1}}}}, "the lowest form, in r²SCAN": {"form": "The guest lies 1.79 Å from the nearest site, which is one of Cu.", "guest's nearest atoms' distances, Å": {"Cu": [1.95, 1.95, 1.95, 1.95, 1.95, 1.95]}, "guest's Bader charge, e": -0.22, "guest's Bader volume, Å³": 7.2, "quanta of the guest's vibrations, meV": [75, 75, 75], "relaxation volume, Å³": 10.2, "strain energy of the fixed cell, eV": 0.04, "atoms around the guest (x y z from it, Å)": "Cu 0.00 -1.95 0.00; Cu -1.95 0.00 0.00; Cu 0.00 0.00 -1.95; Cu 0.00 0.00 1.95; Cu 1.95 0.00 0.00; Cu 0.00 1.95 0.00; Cu -1.80 -1.80 -1.80; Cu -1.80 -1.80 1.80; Cu 1.80 -1.80 -1.80; Cu 1.80 -1.80 1.80; Cu -1.80 1.80 -1.80; Cu -1.80 1.80 1.80; Cu 1.80 1.80 -1.80; Cu 1.80 1.80 1.80"}, "the highest saddle for travel in all three dimensions, in r²SCAN": {"on a hop in which": "the guest moves 2.53 Å", "form": "The guest lies 1.27 Å from the nearest site, which is one of Cu.", "guest's nearest atoms' distances, Å": {"Cu": [1.82, 1.82, 2.11, 2.11, 2.11, 2.11]}, "guest's Bader charge, e": -0.12, "guest's Bader volume, Å³": 7.4, "quanta of the guest's vibrations across the path, meV": [52, 109], "relaxation volume, Å³": 12.4, "strain energy of the fixed cell, eV": 0.06, "atoms around the guest (x y z from it, Å)": "Cu 1.29 -1.29 0.00; Cu -1.29 1.29 0.00; Cu -0.87 -0.87 -1.72; Cu -0.87 -0.87 1.72; Cu 0.87 0.87 -1.72; Cu 0.87 0.87 1.72; Cu -0.87 -2.71 0.00; Cu -2.71 -0.87 0.00; Cu 2.71 0.87 0.00; Cu 0.87 2.71 0.00; Cu 0.93 -2.76 -1.85; Cu 0.93 -2.76 1.85; Cu 2.76 -0.93 -1.85; Cu 2.76 -0.93 1.85; Cu -2.76 0.93 -1.85; Cu -2.76 0.93 1.85; Cu -0.93 2.76 -1.85; Cu -0.93 2.76 1.85"}, "path": {"about": "These hops can be repeated without end, with any steps between forms that differ by under 0.35 Å, which are taken to have no barrier and aren't listed. Energies here are r²SCAN's with the quicker settings, which can be 0.1 eV or more off, over form A, which is the lowest. A form with no energy wasn't fully relaxed in DFT, and its shape may be a learned potential's.", "forms": {"A": {"energy, eV": 0.0, "form": "The guest lies 1.79 Å from the nearest site, which is one of Cu.", "guest's nearest atoms' distances, Å": {"Cu": [1.95, 1.95, 1.95, 1.95, 1.95, 1.95]}}}, "hops": [{"from": "A", "to": "A", "in which": "the guest moves 2.53 Å", "top, eV": 0.83}]}, "run_times": ["a perfect crystal, relaxed in r²SCAN in VASP, 4 runs (1 to 12 atoms): 43 to 417 s each on 32 vCPUs (AMD EPYC, Intel Xeon).", "a perfect crystal, relaxed in PBEsol in VASP, 3 runs (1 to 12 atoms): 47 to 209 s each on 32 vCPUs (AMD EPYC, Intel Xeon).", "a perfect crystal, relaxed in RPBE in VASP, 3 runs (1 to 12 atoms): 54 to 324 s each on 32 vCPUs (AMD EPYC, Intel Xeon).", "a perfect crystal, relaxed in r²SCAN+rVV10 in VASP, 3 runs (1 to 12 atoms): 77 to 400 s each on 32 vCPUs (Intel Xeon).", "a reference gas, relaxed in r²SCAN in VASP, with its vibrations, 2 runs (2 to 8 atoms): 197 to 926 s each on 16 vCPUs (AMD EPYC).", "a reference gas, relaxed in PBEsol in VASP, with its vibrations, 2 runs (2 to 8 atoms): 195 to 347 s each on 16 vCPUs (AMD EPYC).", "a reference gas, relaxed in RPBE in VASP, with its vibrations, 2 runs (2 to 8 atoms): 90 to 338 s each on 16 vCPUs (AMD EPYC).", "a reference gas, relaxed in r²SCAN+rVV10 in VASP, with its vibrations, 2 runs (2 to 8 atoms): 550 to 2,376 s each on 16 vCPUs (AMD EPYC).", "single points in r²SCAN and r²SCAN+rVV10 in VASP, with Bader charges by critic2, and r²SCAN's levels on the fine mesh, 3 runs (108 to 109 atoms): 1,511 to 5,048 s each on 32 vCPUs (AMD EPYC, Intel Xeon).", "a PBEsol single point in VASP, on the coarse mesh, 3 runs (108 to 109 atoms): 623 to 768 s each on 16 vCPUs (AMD EPYC, Intel Xeon).", "a RPBE single point in VASP, on the coarse mesh, 3 runs (108 to 109 atoms): 644 to 916 s each on 16 vCPUs (AMD EPYC).", "a search for forms and paths with the learned potential PET-MAD-S 1.6, which only proposes structures (109 atoms): 364 s on 8 vCPUs (AMD EPYC).", "a search for forms and paths with the learned potential PET-OMat-S 1.0, which only proposes structures (109 atoms): 220 s on 8 vCPUs (AMD EPYC).", "the choice of the next runs, with any further paths from the learned potential PET-MAD-S 1.6, 3 runs: 2 to 3 s each on 4 vCPUs (AMD EPYC).", "a r²SCAN single point in VASP, to screen a proposed structure, 2 runs (109 atoms): 690 to 717 s each on 16 vCPUs (AMD EPYC).", "a r²SCAN relaxation in VASP, with the guest's force constants (109 atoms): 1,564 s on 32 vCPUs (AMD EPYC).", "a r²SCAN search for a saddle in VASP, with the guest's force constants and a descent to its ends (109 atoms): 4,537 s on 32 vCPUs (AMD EPYC).", "PBEsol single points in VASP, with and without spin, 2 runs (109 atoms): 1,207 to 1,539 s each on 16 vCPUs (AMD EPYC)."]}